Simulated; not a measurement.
{"material": "Fm-3m Co₂FeAl(100) on I-42m Cu₂ZnGeSe₄(001)", "family": "metals on semiconductors and insulators", "design": {"substrate": "Cu2ZnGeSe4", "film": "Co2FeAl", "fit": 1}, "method": "One abrupt interface between two stoichiometric slabs in vacuum, at 0 K, with the film strained to the substrate. Indices are on the axes of each space group's standard setting. Each crystal was relaxed beforehand in r²SCAN+rVV10 in VASP. The learned potential PET-MAD ranked its faces and endings, and with D3 chose the arrangement, and but for magnetic metals and some other magnets set the film's thinning and inner displacements and each slab's far face, which DFT holds as they are. r²SCAN+rVV10 in our DFT code (PAW, 480 eV, dipole correction) relaxed up to 6 Å on each side of the interface, and the same atoms of each slab alone, for up to three pairs of endings. The values are those of the pair with the highest work of separation less the cost of its two cuts, which is the potential's less what the bare slabs gain in DFT. Band edges are those of the unstrained bulk crystals in HSE06, plus any spin–orbit shift from r²SCAN in VASP, lined up by the atoms' potentials in each slab's middle, and followed to the interface along any field there.", "check_against_measurements": {"summary": "The barriers were compared with published measurements on 249 pairs, whatever face was measured and with a pair's two barriers related by its measured gap, and were 0.45 eV off for electrons and 0.53 for holes (root mean square), with the largest misses on wide gaps. Their differences between two substrates under one metal beat predicting none, though for electrons only narrowly without the gaps of over 5 eV, but those between two metals on one substrate didn't: they were 0.44 eV off against 0.38, though 70% of those measured at 0.2 eV or more had the right sign. The works were compared with those of 62 pairs, mostly from liquid drops on ceramics or glass and then raised by 28% (the median by which the solid metals' calculated surface energies exceed their liquids' measured surface tensions), and were 0.76 J/m² too high on average, most of all on nitrides, SiC and diamond, and their differences were worse than predicting none (1.04 against 0.54 J/m²). The dipole is unchecked. Where two metals' barriers were calculated to differ by 0.65 eV or more, the measured difference was typically a third of that, so a ranking of metals is the calculation's, and may not hold in real contacts. The 25 electron barriers that were calculated at 0.6 eV or less, with 1.5 eV or more for holes, were 0.5 eV too low on average. About a fifth of the library was added after this comparison: most of its magnets, ordered alloys and semimetals, every crystal of over 24 atoms, and those with Pr, Nd or a noble gas. Eleven electron barriers with those metals, seven of them Cr's, were then 0.77 eV off, or 0.43 without Cr on BN, which was 2.2 eV too low. Three more were stopped unfinished.", "properties": {"electron barrier": {"bar": "missed, with an error in a change of substrate of 0.63 eV, against a bar of 0.40 and 1.31 for predicting no change", "least_change_taken_as_resolved": "0.65 eV"}, "hole barrier": {"bar": "missed, with an error in a change of substrate of 0.80 eV, against a bar of 0.40 and 1.71 for predicting no change", "least_change_taken_as_resolved": "0.8 eV"}}, "failed": {"a barrier's change between two metals on one substrate": "an error of 0.44 eV, against a bar of 0.40 and 0.38 for predicting no change", "work of separation": "an error in a change of 1.04 J/m², against a bar of 0.45 and 0.54 for predicting no change"}}, "warnings": ["Nothing tests how far the two crystals would react in time, or whether this interface could be grown. Other faces, endings or oxygen contents can give very different values."], "caution": "Some of these results are doubtful; see the notes after them.", "substrate": {"formula": "Cu2ZnGeSe4", "space_group": "I-42m", "lattice_lengths_A": [5.562, 5.562, 11.136], "face": "(001)", "cells_in_the_ending": 1, "outer_planes_before_relaxing": "Cu, Se₂ at 1.3 Å, ZnGe at 2.8 Å (the cut goes through a plane of Cu₂, and leaves it partly filled, with Cu)", "on_the_relaxed_bare_face": "each element's outermost atom lies at a depth of 0.0 Å for Cu, 0.2 Å for Se, 1.6 Å for Zn and 1.7 Å for Ge", "hse06_gap_eV": 0.8, "r2scan_rvv10_gap_without_spin_orbit_coupling_eV": 0.11, "spin_orbit_coupling_included": true, "bare_ionisation_energy_eV": 5.18, "bare_electron_affinity_eV": 4.38}, "film": {"formula": "Co2FeAl", "space_group": "Fm-3m", "lattice_lengths_A": [5.644, 5.644, 5.644], "face": "(100)", "cells_in_the_ending": 1, "outer_planes_before_relaxing": "Co₂, FeAl at 1.4 Å, Co₂ at 2.8 Å", "on_the_relaxed_bare_face": "each element's outermost atom lies at a depth of 0.0 Å for Co, 1.5 Å for Al and 1.6 Å for Fe", "note": "The lattice lengths are the unstrained crystal's, and the bare levels the strained film's.", "bare_work_function_eV": 4.21}, "fit": "2 cells of Co₂FeAl(100) on 1 of Cu₂ZnGeSe₄(001), with [010] along [100], in 30.9 Å² and 72 atoms; the film is strained by −1.5% and −1.5% in the plane and +1.6% along its normal", "values": {"electron_barrier_eV": 0.39, "hole_barrier_eV": 0.4, "work_of_separation_J_per_m2": 2.16, "shortest_distance_across_A": 2.37, "interface_dipole_eV": -0.57}, "standard_errors": {"electron_barrier_eV": 0.2, "hole_barrier_eV": 0.2, "interface_dipole_eV": 0.2}, "definitions": {"electron_barrier_eV": "The substrate's conduction edge less the Fermi level.", "hole_barrier_eV": "The Fermi level less the substrate's valence edge.", "work_of_separation_J_per_m2": "The energy to part the interface into two relaxed slabs, with the film still strained.", "shortest_distance_across_A": "The shortest distance between an atom of the substrate and one of the film.", "interface_dipole_eV": "How far joining raises the film's levels against the substrate's, from where a common vacuum level puts them.", "standard_errors": "Rough allowances for tied endings, a field in a slab, charge in r²SCAN's bands or a semimetal's gap on the k-mesh. They aren't statistical, and leave out the method's own error."}, "search": ["the learned potential PET-MAD, with D3's dispersion, relaxed 32 placings of 2 pairs of endings, and has a work of separation of 1.99 J/m² for this one", "Cu₂ZnGeSe₄ ends, before relaxing and in one cell of its face, in Cu, Se₂ at 1.3 Å, ZnGe at 2.8 Å (the cut goes through a plane of Cu₂, and leaves it partly filled, with Cu)", "Co₂FeAl ends, before relaxing and in one cell of its face, in Co₂, FeAl at 1.4 Å, Co₂ at 2.8 Å", "the potential has no spin, and was given Ni in place of Co and Cr in place of Fe", "in the search, ferromagnetic Co₂FeAl kept its bulk's structure throughout"], "other_endings": ["in the same DFT with Co₂FeAl ending in FeAl, Co₂ at 1.4 Å, FeAl at 2.8 Å, which ranks 0.63 J/m² behind: electron barrier 0.00 eV, hole barrier 0.79 eV, dipole −0.31 eV and work of separation 1.52 J/m², with a bare work function of 4.07 eV for Co₂FeAl and Fe–Cu nearest across (its joined cell's furthest atom, of Cu, moved 0.24 Å; less sure, for charge in r²SCAN's own bands)"], "bonding": "shortest distance across 2.37 Å (Co–Se, the film's atom first); contacts within 1.17 times their covalent radii and 0.7 Å of both atoms' shortest: Co–Se 19.4 per nm² at 2.37–2.64 Å, Co–Cu 12.9 per nm² at 2.43–2.59 Å, Fe–Se 3.2 per nm² at 2.69 Å, Al–Cu 3.2 per nm² at 2.90 Å", "structure": {"cell_A": [[5.562, 0.0, 0.0], [0.0, 5.562, 0.0], [0.0, 0.0, 48.0]], "symbols": "Cu Se Se Zn Ge Se Se Cu Cu Se Se Zn Ge Se Se Cu Cu Se Se Zn Ge Se Se Cu Cu Se Se Zn Ge Se Se Cu Fe Al Co Co Fe Al Co Co Fe Al Co Co Fe Al Co Co Fe Al Co Co Fe Al Co Co Fe Al Co Co Fe Al Co Co Fe Al Co Co Fe Al Co Co", "substrate_atoms": 32, "positions_from_the_learned_potential_A": [[2.78, 0.02, 6.63], [1.17, 4.06, 6.82], [4.4, 1.51, 6.82], [2.78, 2.78, 8.23], [5.56, 5.56, 8.29], [4.18, 4.2, 9.73], [1.37, 1.36, 9.73], [5.56, 2.78, 11.07], [2.78, 5.56, 11.07], [4.14, 1.42, 12.41], [1.42, 4.14, 12.41], [5.56, 5.56, 13.85], [2.78, 2.78, 13.85], [1.42, 1.42, 15.29], [4.14, 4.14, 15.29], [2.78, 5.56, 16.64], [5.56, 2.78, 16.64], [1.36, 4.2, 17.98], [4.2, 1.36, 17.98], [2.78, 2.78, 19.42], [5.56, 5.56, 19.42], [4.2, 4.2, 20.86], [1.36, 1.36, 20.86], [5.54, 2.75, 22.25], [2.7, 5.48, 22.17], [4.03, 1.38, 23.5], [1.41, 4.13, 23.62], [0.19, 0.29, 24.82], [3.12, 3.03, 25.09], [1.33, 1.83, 26.35], [4.5, 5.39, 27.13], [4.65, 2.78, 26.89], [1.76, 2.67, 41.37], [1.76, 5.45, 41.37], [3.15, 4.06, 39.94], [0.37, 4.06, 39.94], [1.76, 5.45, 38.51], [1.76, 2.67, 38.51], [0.37, 4.06, 37.07], [3.15, 4.06, 37.07], [1.76, 2.67, 35.64], [1.76, 5.45, 35.64], [3.15, 4.06, 34.21], [0.37, 4.06, 34.21], [1.76, 5.45, 32.77], [1.76, 2.67, 32.77], [0.37, 4.06, 31.34], [3.15, 4.06, 31.34], [1.76, 2.67, 29.91], [1.76, 5.45, 29.91], [3.15, 4.06, 28.47], [0.37, 4.06, 28.47], [4.55, 5.45, 41.37], [4.55, 2.67, 41.37], [0.37, 1.28, 39.94], [3.15, 1.28, 39.94], [4.55, 2.67, 38.51], [4.55, 5.45, 38.51], [3.15, 1.28, 37.07], [0.37, 1.28, 37.07], [4.55, 5.45, 35.64], [4.55, 2.67, 35.64], [0.37, 1.28, 34.21], [3.15, 1.28, 34.21], [4.55, 2.67, 32.77], [4.55, 5.45, 32.77], [3.15, 1.28, 31.34], [0.37, 1.28, 31.34], [4.55, 5.45, 29.91], [4.55, 2.67, 29.91], [0.37, 1.28, 28.47], [3.15, 1.28, 28.47]], "relaxed_positions_A": [[2.78, 0.02, 6.63], [1.17, 4.06, 6.82], [4.4, 1.51, 6.82], [2.78, 2.78, 8.23], [5.56, 5.56, 8.29], [4.18, 4.2, 9.73], [1.37, 1.36, 9.73], [5.56, 2.78, 11.07], [2.78, 5.56, 11.07], [4.14, 1.42, 12.41], [1.42, 4.14, 12.41], [5.56, 5.56, 13.85], [2.78, 2.78, 13.85], [1.42, 1.42, 15.29], [4.14, 4.14, 15.29], [2.78, 5.56, 16.64], [5.56, 2.78, 16.64], [1.36, 4.2, 17.98], [4.2, 1.36, 17.98], [2.78, 2.78, 19.42], [5.56, 5.56, 19.42], [4.2, 4.2, 20.86], [1.36, 1.36, 20.86], [5.53, 2.74, 22.25], [2.7, 5.5, 22.17], [4.05, 1.37, 23.52], [1.44, 4.11, 23.59], [0.25, 0.28, 24.79], [3.16, 3.06, 25.09], [1.39, 1.79, 26.36], [4.55, 5.4, 27.2], [4.67, 2.77, 26.95], [1.77, 2.67, 41.35], [1.77, 5.45, 41.35], [3.16, 4.06, 39.92], [0.38, 4.06, 39.92], [1.77, 5.45, 38.48], [1.77, 2.67, 38.48], [0.38, 4.06, 37.05], [3.16, 4.06, 37.05], [1.77, 2.67, 35.62], [1.77, 5.45, 35.62], [3.16, 4.06, 34.18], [0.38, 4.06, 34.18], [1.77, 5.45, 32.75], [1.77, 2.67, 32.75], [0.37, 4.06, 31.32], [3.17, 4.06, 31.32], [1.78, 2.67, 29.89], [1.78, 5.46, 29.9], [3.1, 4.01, 28.46], [0.47, 4.04, 28.51], [4.55, 5.45, 41.35], [4.55, 2.67, 41.35], [0.38, 1.28, 39.92], [3.16, 1.28, 39.92], [4.55, 2.67, 38.48], [4.55, 5.45, 38.48], [3.16, 1.28, 37.05], [0.38, 1.28, 37.05], [4.55, 5.45, 35.62], [4.55, 2.67, 35.62], [0.38, 1.28, 34.18], [3.16, 1.28, 34.18], [4.55, 2.67, 32.75], [4.55, 5.45, 32.76], [3.17, 1.28, 31.32], [0.37, 1.28, 31.32], [4.54, 5.45, 29.89], [4.53, 2.65, 29.84], [0.4, 1.3, 28.49], [3.05, 1.32, 28.36]], "largest_force_eV_per_A": 0.042}, "notes_on_the_results": {"known_limit": "Against measurements of liquid metals on crystals with a gap, this method's works of separation did worse than predicting no change. They are those of ideal, clean faces, and can be many times the measured ones, above all on diamond, SiC and nitrides. Our DFT code often warns that a k-mesh, which is shifted off Γ, lacks the crystal's symmetry. For 107 bulk crystals with that warning, the HSE06 gaps were within 0.1 eV of VASP's. Its effect on the slabs is untested. ", "warnings": ["Cu₂ZnGeSe₄'s bare levels, and so the dipole, are those of its partly filled plane, and may be far from a real surface's. So may the line-up, where the crystals hardly bond.", "The Fermi level has reached r²SCAN's own valence band, whose carriers hold it back, so the barriers are less sure. The edges are read just behind the relaxed atoms.", "The joined cell has rearranged, moving an atom of Se in Cu₂ZnGeSe₄ by 1.5 Å, and another search could end elsewhere."]}, "run_times": ["structure search with the learned potential PET-MAD and D3 (72 atoms): 156 s on 16 vCPUs (AMD EPYC).", "r²SCAN+rVV10 potentials and edges of a bulk crystal in our DFT code (8 atoms): 9 s on 16 vCPUs (Intel Xeon).", "HSE06 band edges of a bulk crystal in our DFT code (8 atoms): 12 s on 16 vCPUs (AMD EPYC).", "r²SCAN+rVV10 relaxation of a slab in our DFT code, 5 runs (32 to 72 atoms): 60 to 1,779 s each on 16 vCPUs (AMD EPYC, Intel Xeon).", "r²SCAN+rVV10 single point of a slab in our DFT code, 5 runs (32 to 72 atoms): 36 to 664 s each on 16 vCPUs (AMD EPYC)."]}